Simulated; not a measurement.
{"series": "incorporation of an adatom, as the top layers change (dopant: Te; crystal: Si; face: (001)-2×1; cover: none)", "what_changes": "the top layers", "about": "These values are gathered from the members' own records, and the series may have further members that aren't given here. A pair of members is compared in the methods that have both. The methods disagree on it if two put it in opposite orders, each by more than any stated margin, and it's otherwise too close to tell if one is within that margin. Signs are counted likewise. A percentage is null where the mean size is within the margin. Agreement between methods doesn't show that they're right.", "quantities": [{"quantity": "the incorporation energy, in eV", "methods_and_checks": ["Plane-wave PAW DFT on slabs in the DFT code, with no zero-point terms. A learned potential proposed the structures, r²SCAN+rVV10 converged them, and any other method is a single point on those. This sort of energy hasn't been checked against measurements. RPBE has no dispersion term, so can put a state that dispersion binds, as it does a large adsorbed molecule, far too high. The methods' agreement is therefore also counted without it."], "members": [{"member": "the crystal's own", "r²SCAN+rVV10": 0.42, "HSE06-D3(BJ)": 0.4, "rev-vdW-DF2": 0.32, "RPBE": 0.48}, {"member": "with its top layer of As", "r²SCAN+rVV10": 0.92, "HSE06-D3(BJ)": 0.9, "rev-vdW-DF2": 0.87, "RPBE": 0.87}, {"member": "with its top layer of Sb", "r²SCAN+rVV10": 0.72, "HSE06-D3(BJ)": 0.72, "rev-vdW-DF2": 0.65, "RPBE": 0.64}], "agreement": {"margin": 0.03, "all methods but RPBE": {"on_each_member's_sign": {"agree": 3, "disagree": 0}, "on_each_pair's_order": {"agree": 3, "disagree": 0}}, "all methods": {"on_each_member's_sign": {"agree": 3, "disagree": 0}, "on_each_pair's_order": {"agree": 3, "disagree": 0}}, "HSE06-D3(BJ) against r²SCAN+rVV10": {"on_each_member's_sign": {"agree": 3, "disagree": 0}, "on_each_pair's_order": {"agree": 3, "disagree": 0}, "mean_difference": -0.0133, "mean_absolute_difference_as_percent_of_the_mean_size": 1.9, "mean_absolute_difference_in_changes_between_members_as_percent_of_their_mean_size": 4.0}, "rev-vdW-DF2 against r²SCAN+rVV10": {"on_each_member's_sign": {"agree": 3, "disagree": 0}, "on_each_pair's_order": {"agree": 3, "disagree": 0}, "mean_difference": -0.0733, "mean_absolute_difference_as_percent_of_the_mean_size": 10.7, "mean_absolute_difference_in_changes_between_members_as_percent_of_their_mean_size": 10.0}, "RPBE against r²SCAN+rVV10": {"on_each_member's_sign": {"agree": 3, "disagree": 0}, "on_each_pair's_order": {"agree": 3, "disagree": 0}, "mean_difference": -0.0233, "mean_absolute_difference_as_percent_of_the_mean_size": 9.2, "mean_absolute_difference_in_changes_between_members_as_percent_of_their_mean_size": 28.0}}}]}